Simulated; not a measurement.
{"formula": "Hf3Ti2Rh3", "space_group": "P6_3/mcm", "property": "orbital make-up of the electronic states", "method": {"name": "r²SCAN, with Löwdin's projections of the states", "program": "our DFT code", "known_error": "In our tests on 61 crystals, our DFT code and VASP agreed within 0.05 eV on a centre and 1 point on a share nine times in ten, but another choice of orbitals often changes a share by 10 to 60% of itself, and typically moves a centre by 0.1 eV, or by 0.3 for an early metal's d and 0.7 for a metal's p."}, "notes": ["Our DFT code projects the states on free atoms' orbitals, made orthogonal by Löwdin's method, and our own script averages over energy, so counts and shares are approximate.", "A shell's centre is the mean energy of the middle 80% of its filled states, over all its element's atoms, and its marks are the means around their 10% and 90% points. Its count includes its share of the bonds, so a formally empty shell has one too.", "Energies are from the Fermi level, and states are counted down to −12 eV, or −17 for Hf 5d and Ti 3d. A shell may have gaps between its marks, so its centre is a mean and needn't be a level. Weight in a distant band can pull a mark far out, and the centre too.", "Densities of states are of both spins, and are converged to about 5%, except beside narrow peaks and in dips. Those at the Fermi level are averaged over about 0.1 eV, so beside a steep edge they take in its tail.", "The rest of the states lies in shells that aren't named, such as most elements' outer s, or in no orbital, as between the atoms. Most metals' empty p shells aren't projected on, so their neighbours' counts and shares take in part of that weight.", "These states are calculated without spin–orbit coupling, which would split Hf 5d."], "caution": "The crystal's structure or ground state is in some doubt; see the notes after the results.", "structure": {"cell": {"a": 7.845, "c": 5.21}, "sites": [["Hf", "6g", 0.2446, 0, 0.25], ["Ti", "4d", "1/3", "2/3", 0], ["Rh", "6g", 0.5971, 0, 0.25]], "relaxed_in": "r²SCAN", "starting_structure": "a guess, made by putting other elements into another crystal's structure, and relaxing or resizing it with learned potentials"}, "values": {"filled_shells": {"Hf 5d": {"electrons_per_atom": 2.9, "centre_eV": -2.35, "lower_mark_eV": -4.5, "upper_mark_eV": -0.4}, "Ti 3d": {"electrons_per_atom": 2.9, "centre_eV": -1.8, "lower_mark_eV": -4.3, "upper_mark_eV": -0.2}, "Rh 4d": {"electrons_per_atom": 8.3, "centre_eV": -3.27, "lower_mark_eV": -4.5, "upper_mark_eV": -1.8}}, "states_at_the_fermi_level_per_eV_per_atom": 0.86, "mean_states_per_eV_per_atom_in_ranges_from_the_fermi_level": {"−1.5 to 0 eV": 0.83, "−0.3 to 0 eV": 0.98, "0 to 0.3 eV": 0.95, "0 to 1.5 eV": 1.08}, "shares_at_the_fermi_level_percent": {"Hf 5d": 37, "Ti 3d": 35, "Rh 4d": 9, "the rest": 18}, "states_at_the_fermi_level_per_eV_per_atom_of_its_element": {"Hf 5d": 0.84, "Ti 3d": 1.22, "Rh 4d": 0.21}}, "ground_state": {"method": "r²SCAN", "program": "our DFT code", "energy_above_hull_meV_per_atom": 2, "magnetic_order": "antiferromagnetic", "kind_of_order_is_decided_in_this_method": false}, "notes_on_the_results": {"notes": ["Within 1.5 eV of the Fermi level the density of states, per eV and atom and averaged over about 0.1 eV, is highest (1.38) at +1.35 eV. Within 1.5 eV of the Fermi level it is lowest (0.67) at −1.00 eV.", "The remaining notes are on the crystal's structure and ground state.", "The magnetic order is undecided, since the lowest states are too close to rank with confidence. DFT often gives a metal weak moments that the real one lacks, so this one's may not be real.", "In its magnetic order, a distortion shifts atoms by up to 0.01 Å, which is averaged out in the structure that is given."]}, "run_times": {"this_property": ["Our DFT code, r²SCAN single point with density of states (32 atoms, 144 k-points, 700-point k-mesh for the density of states, spin-polarised): 9.7 min on 16 vCPUs (Intel Xeon)."]}}